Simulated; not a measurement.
{"formula": "Y6Rh2Ge", "space_group": "Immm", "property": "magnetic ground state among collinear orders", "method": {"name": "r²SCAN", "program": "dft", "known_error": "On metals with no moment on V to Ni or in an f shell in our tests, it told rightly whether a magnet has a net moment or is an antiferromagnet in 4 of 7, gave moments to 7 of 18 that have no magnetic order, and made weak magnets' moments several times too large. Its competing phases and elements may have used any of our builds. Put on one zero, their energies agreed within 0.13 meV per atom in nine of ten, but about one magnetic run in fifty ended in another state."}, "structure": {"cell": {"a": 9.383, "b": 9.649, "c": 10.11}, "sites": [["Y", "8l", 0, 0.3044, 0.2375], ["Y", "8m", 0.1905, 0, 0.169], ["Y", "8n", 0.2801, 0.3234, 0], ["Rh", "4g", 0, 0.1651, 0], ["Rh", "4i", 0, 0, 0.37], ["Ge", "2b", 0, 0.5, 0.5], ["Ge", "2d", 0.5, 0, 0.5]], "relaxed_in": "r²SCAN", "starting_structure": "a guess, made by putting other elements into a known structure and scaling its cell"}, "values": {"magnetic_order": "none", "kind_of_order_is_decided_in_this_method": true, "net_moment_μB_per_formula_unit": 0.0}, "ground_state": {"method": "r²SCAN", "program": "dft", "energy_above_hull_meV_per_atom": 79}, "notes_on_the_results": {"notes": ["No lower state came from starting with parallel or opposed spins."]}}